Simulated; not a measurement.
{"material": "Fm-3m Pd(111) on R-3m BaSiF₆(11-20)", "family": "metals on semiconductors and insulators", "design": {"substrate": "BaSiF6", "film": "Pd", "fit": 1}, "method": "One abrupt interface between two stoichiometric slabs in vacuum, at 0 K, with the film strained to the substrate. Indices are on the axes of each space group's standard setting. Each crystal was relaxed beforehand in r²SCAN+rVV10 in VASP. The learned potential PET-MAD ranked its faces and endings, and with D3 chose the arrangement, and but for magnetic metals and some other magnets set the film's thinning and inner displacements and each slab's far face, which DFT holds as they are. r²SCAN+rVV10 in our DFT code (PAW, 480 eV, dipole correction) relaxed up to 6 Å on each side of the interface, and the same atoms of each slab alone, for up to three pairs of endings. The values are those of the pair with the highest work of separation less the cost of its two cuts, which is the potential's less what the bare slabs gain in DFT. Band edges are those of the unstrained bulk crystals in HSE06, plus any spin–orbit shift from r²SCAN in VASP, lined up by the atoms' potentials in each slab's middle, and followed to the interface along any field there.", "check_against_measurements": {"summary": "The barriers were compared with published measurements on 249 pairs, whatever face was measured and with a pair's two barriers related by its measured gap, and were 0.45 eV off for electrons and 0.53 for holes (root mean square), with the largest misses on wide gaps. Their differences between two substrates under one metal beat predicting none, though for electrons only narrowly without the gaps of over 5 eV, but those between two metals on one substrate didn't: they were 0.44 eV off against 0.38, though 70% of those measured at 0.2 eV or more had the right sign. The works were compared with those of 62 pairs, mostly from liquid drops on ceramics or glass and then raised by 28% (the median by which the solid metals' calculated surface energies exceed their liquids' measured surface tensions), and were 0.76 J/m² too high on average, most of all on nitrides, SiC and diamond, and their differences were worse than predicting none (1.04 against 0.54 J/m²). The dipole is unchecked. Where two metals' barriers were calculated to differ by 0.65 eV or more, the measured difference was typically a third of that, so a ranking of metals is the calculation's, and may not hold in real contacts. The 25 electron barriers that were calculated at 0.6 eV or less, with 1.5 eV or more for holes, were 0.5 eV too low on average. About a fifth of the library was added after this comparison: most of its magnets, ordered alloys and semimetals, every crystal of over 24 atoms, and those with Pr, Nd or a noble gas. Eleven electron barriers with those metals, seven of them Cr's, were then 0.77 eV off, or 0.43 without Cr on BN, which was 2.2 eV too low. Three more were stopped unfinished.", "properties": {"electron barrier": {"bar": "missed, with an error in a change of substrate of 0.63 eV, against a bar of 0.40 and 1.31 for predicting no change", "least_change_taken_as_resolved": "0.65 eV"}, "hole barrier": {"bar": "missed, with an error in a change of substrate of 0.80 eV, against a bar of 0.40 and 1.71 for predicting no change", "least_change_taken_as_resolved": "0.8 eV"}}, "failed": {"a barrier's change between two metals on one substrate": "an error of 0.44 eV, against a bar of 0.40 and 0.38 for predicting no change", "work of separation": "an error in a change of 1.04 J/m², against a bar of 0.45 and 0.54 for predicting no change"}}, "known_limit": "Against measurements of liquid metals on crystals with a gap, this method's works of separation did worse than predicting no change. They are those of ideal, clean faces, and can be many times the measured ones, above all on diamond, SiC and nitrides.", "warnings": ["Nothing tests how far the two crystals would react in time, or whether this interface could be grown. Other faces, endings or oxygen contents can give very different values."], "substrate": {"formula": "BaSiF6", "space_group": "R-3m", "lattice_lengths_A": [7.131, 7.131, 6.939], "face": "(11-20)", "cells_in_the_ending": 1, "outer_planes_before_relaxing": "F₂, BaSiF₂ at 1.2 Å, F₂ at 2.4 Å", "on_the_relaxed_bare_face": "each element's outermost atom lies at a depth of 0.0 Å for F, 1.1 Å for Si and 1.3 Å for Ba", "hse06_gap_eV": 10.32, "r2scan_rvv10_gap_without_spin_orbit_coupling_eV": 8.84, "spin_orbit_coupling_included": true, "bare_ionisation_energy_eV": 10.5, "bare_electron_affinity_eV": 0.19}, "film": {"formula": "Pd", "space_group": "Fm-3m", "lattice_lengths_A": [3.897, 3.897, 3.897], "face": "(111)", "cells_in_the_ending": 1, "outer_planes_before_relaxing": "Pd, Pd at 2.3 Å", "note": "The lattice lengths are the unstrained crystal's, and the bare levels the strained film's.", "bare_work_function_eV": 5.37}, "fit": "9 cells of Pd(111) on 2 of BaSiF₆(11-20), with [1-21] along [1-10-1], in 57.1 Å² and 150 atoms; the film is strained by −0.4% and −3.1% in the plane and +1.9% along its normal", "values": {"electron_barrier_eV": 4.82, "hole_barrier_eV": 5.5, "work_of_separation_J_per_m2": 0.49, "shortest_distance_across_A": 2.51, "interface_dipole_eV": 0.37}, "standard_errors": {}, "definitions": {"electron_barrier_eV": "The substrate's conduction edge less the Fermi level.", "hole_barrier_eV": "The Fermi level less the substrate's valence edge.", "work_of_separation_J_per_m2": "The energy to part the interface into two relaxed slabs, with the film still strained.", "shortest_distance_across_A": "The shortest distance between an atom of the substrate and one of the film.", "interface_dipole_eV": "How far joining raises the film's levels against the substrate's, from where a common vacuum level puts them."}, "search": ["the learned potential PET-MAD, with D3's dispersion, relaxed 32 placings, and has a work of separation of 0.62 J/m² for this one", "BaSiF₆ ends, before relaxing and in one cell of its face, in F₂, BaSiF₂ at 1.2 Å, F₂ at 2.4 Å"], "other_endings": [], "bonding": "shortest distance across 2.51 Å (Pd–F, the film's atom first); contacts within 1.17 times their covalent radii and 0.7 Å of both atoms' shortest: Pd–Ba 5.3 per nm² at 3.55–3.81 Å", "structure": {"cell_A": [[4.722, 0.0, 0.0], [2.074, 12.099, 0.0], [0.0, 0.0, 48.0]], "symbols": "F F Ba Si F F F F F F Ba Si F F F F F F Ba Si F F F F F F Ba Si F F F F F F Ba Si F F F F F F Ba Si F F F F F F Ba Si F F F F F F Ba Si F F F F F F Ba Si F F F F F F Ba Si F F F F F F Ba Si F F F F F F Ba Si F F F F Pd Pd Pd Pd Pd Pd Pd Pd Pd Pd Pd Pd Pd Pd Pd Pd Pd Pd Pd Pd Pd Pd Pd Pd Pd Pd Pd Pd Pd Pd Pd Pd Pd Pd Pd Pd Pd Pd Pd Pd Pd Pd Pd Pd Pd Pd Pd Pd Pd Pd Pd Pd Pd Pd", "substrate_atoms": 96, "positions_from_the_learned_potential_A": [[3.41, 0.62, 6.98], [4.71, 5.42, 6.98], [4.06, 3.02, 8.26], [1.04, 6.05, 8.11], [1.83, 4.52, 8.13], [1.57, 1.52, 8.14], [4.72, 5.48, 9.35], [3.42, 0.57, 9.34], [2.78, 3.56, 10.6], [0.62, 2.49, 10.6], [3.4, 6.05, 11.74], [1.7, 3.02, 11.8], [2.4, 1.49, 11.79], [1.0, 4.56, 11.79], [0.61, 2.49, 12.98], [2.79, 3.56, 12.98], [3.45, 0.54, 14.17], [4.67, 5.51, 14.17], [4.06, 3.02, 15.36], [5.76, 6.05, 15.36], [1.74, 4.51, 15.36], [1.66, 1.54, 15.36], [4.67, 5.51, 16.54], [3.45, 0.54, 16.54], [2.79, 3.56, 17.74], [0.61, 2.49, 17.74], [3.4, 6.05, 18.92], [1.7, 3.02, 18.92], [2.41, 1.48, 18.92], [0.99, 4.57, 18.92], [0.61, 2.49, 20.11], [2.79, 3.56, 20.11], [3.45, 0.54, 21.3], [4.67, 5.51, 21.3], [4.06, 3.02, 22.46], [1.04, 6.05, 22.48], [1.74, 4.51, 22.5], [1.66, 1.53, 22.5], [4.68, 5.51, 23.68], [3.44, 0.54, 23.69], [2.76, 3.56, 24.94], [0.64, 2.46, 24.9], [6.79, 12.1, 26.03], [1.67, 3.03, 26.11], [2.42, 1.49, 26.19], [0.92, 4.56, 26.11], [0.56, 2.46, 27.25], [2.72, 3.63, 27.29], [2.08, 6.67, 6.98], [3.38, 11.47, 6.98], [2.74, 9.07, 8.26], [4.44, 12.1, 8.11], [5.23, 10.57, 8.13], [4.97, 7.57, 8.14], [3.39, 11.53, 9.35], [2.09, 6.62, 9.34], [6.18, 9.61, 10.6], [4.01, 8.54, 10.6], [2.08, 12.1, 11.74], [5.1, 9.07, 11.8], [5.8, 7.54, 11.79], [4.4, 10.61, 11.79], [4.01, 8.54, 12.98], [6.18, 9.61, 12.98], [2.12, 6.58, 14.17], [3.35, 11.56, 14.17], [2.74, 9.07, 15.36], [4.44, 12.1, 15.36], [5.14, 10.56, 15.36], [5.05, 7.59, 15.36], [3.35, 11.56, 16.54], [2.12, 6.58, 16.54], [6.18, 9.61, 17.74], [4.01, 8.54, 17.74], [6.8, 12.1, 18.92], [5.1, 9.07, 18.92], [5.8, 7.53, 18.92], [4.39, 10.62, 18.92], [4.01, 8.54, 20.11], [6.18, 9.61, 20.11], [2.12, 6.58, 21.3], [3.35, 11.56, 21.3], [2.74, 9.07, 22.46], [4.44, 12.1, 22.48], [5.14, 10.56, 22.49], [5.06, 7.59, 22.5], [3.36, 11.56, 23.69], [2.12, 6.58, 23.68], [6.14, 9.64, 24.89], [4.01, 8.54, 24.94], [3.4, 6.05, 26.01], [5.12, 9.07, 26.11], [5.87, 7.53, 26.09], [4.36, 10.6, 26.2], [4.08, 8.46, 27.3], [6.23, 9.63, 27.25], [5.21, 9.26, 41.02], [6.03, 7.93, 38.73], [2.13, 6.59, 36.46], [5.23, 9.32, 34.19], [6.08, 8.03, 31.92], [4.56, 8.1, 29.66], [2.82, 10.61, 41.02], [3.64, 9.27, 38.73], [4.46, 7.94, 36.46], [2.84, 10.67, 34.19], [3.68, 9.38, 31.93], [2.16, 9.45, 29.65], [0.68, 1.2, 41.02], [3.58, 11.96, 38.73], [4.4, 10.63, 36.46], [0.71, 1.26, 34.19], [3.63, 12.06, 31.93], [0.02, 0.03, 29.63], [5.15, 11.95, 41.02], [5.97, 10.61, 38.73], [2.07, 9.28, 36.46], [5.17, 12.01, 34.19], [6.01, 10.72, 31.93], [4.48, 10.8, 29.63], [5.34, 3.89, 41.02], [1.44, 2.55, 38.73], [2.26, 1.22, 36.46], [5.37, 3.95, 34.19], [1.5, 2.65, 31.94], [4.69, 2.72, 29.66], [3.01, 2.54, 41.02], [3.83, 1.2, 38.73], [6.73, 11.97, 36.46], [3.04, 2.6, 34.2], [3.89, 1.31, 31.93], [2.36, 1.37, 29.64], [5.27, 6.57, 41.02], [1.37, 5.24, 38.73], [2.2, 3.91, 36.46], [5.3, 6.63, 34.19], [1.43, 5.34, 31.91], [4.61, 5.42, 29.62], [2.94, 5.23, 41.02], [3.77, 3.89, 38.73], [4.59, 2.56, 36.46], [2.97, 5.29, 34.19], [3.83, 4.0, 31.92], [2.29, 4.08, 29.66], [2.88, 7.92, 41.02], [3.7, 6.58, 38.73], [4.53, 5.25, 36.46], [2.9, 7.98, 34.19], [3.75, 6.69, 31.92], [2.22, 6.75, 29.62]], "relaxed_positions_A": [[3.41, 0.62, 6.98], [4.71, 5.42, 6.98], [4.06, 3.02, 8.26], [1.04, 6.05, 8.11], [1.83, 4.52, 8.13], [1.57, 1.52, 8.14], [4.72, 5.48, 9.35], [3.42, 0.57, 9.34], [2.78, 3.56, 10.6], [0.62, 2.49, 10.6], [3.4, 6.05, 11.74], [1.7, 3.02, 11.8], [2.4, 1.49, 11.79], [1.0, 4.56, 11.79], [0.61, 2.49, 12.98], [2.79, 3.56, 12.98], [3.45, 0.54, 14.17], [4.67, 5.51, 14.17], [4.06, 3.02, 15.36], [5.76, 6.05, 15.36], [1.74, 4.51, 15.36], [1.66, 1.54, 15.36], [4.67, 5.51, 16.54], [3.45, 0.54, 16.54], [2.79, 3.56, 17.74], [0.61, 2.49, 17.74], [3.4, 6.05, 18.92], [1.7, 3.02, 18.92], [2.41, 1.48, 18.92], [0.99, 4.57, 18.92], [0.61, 2.49, 20.11], [2.79, 3.56, 20.11], [3.45, 0.54, 21.3], [4.67, 5.51, 21.3], [4.06, 3.02, 22.49], [1.04, 6.05, 22.49], [1.74, 4.5, 22.49], [1.66, 1.53, 22.48], [4.67, 5.52, 23.67], [3.44, 0.53, 23.68], [2.78, 3.57, 24.88], [0.65, 2.46, 24.84], [6.8, 12.1, 26.08], [1.68, 3.03, 26.05], [2.43, 1.5, 26.11], [0.94, 4.57, 26.03], [0.57, 2.47, 27.18], [2.73, 3.62, 27.22], [2.08, 6.67, 6.98], [3.38, 11.47, 6.98], [2.74, 9.07, 8.26], [4.44, 12.1, 8.11], [5.23, 10.57, 8.13], [4.97, 7.57, 8.14], [3.39, 11.53, 9.35], [2.09, 6.62, 9.34], [6.18, 9.61, 10.6], [4.01, 8.54, 10.6], [2.08, 12.1, 11.74], [5.1, 9.07, 11.8], [5.8, 7.54, 11.79], [4.4, 10.61, 11.79], [4.01, 8.54, 12.98], [6.18, 9.61, 12.98], [2.12, 6.58, 14.17], [3.35, 11.56, 14.17], [2.74, 9.07, 15.36], [4.44, 12.1, 15.36], [5.14, 10.56, 15.36], [5.05, 7.59, 15.36], [3.35, 11.56, 16.54], [2.12, 6.58, 16.54], [6.18, 9.61, 17.74], [4.01, 8.54, 17.74], [6.8, 12.1, 18.92], [5.1, 9.07, 18.92], [5.8, 7.53, 18.92], [4.39, 10.62, 18.92], [4.01, 8.54, 20.11], [6.18, 9.61, 20.11], [2.12, 6.58, 21.3], [3.35, 11.56, 21.3], [2.74, 9.07, 22.49], [4.44, 12.1, 22.48], [5.14, 10.56, 22.48], [5.06, 7.59, 22.49], [3.35, 11.57, 23.68], [2.13, 6.58, 23.67], [6.14, 9.64, 24.83], [4.02, 8.53, 24.88], [3.4, 6.05, 26.07], [5.12, 9.07, 26.05], [5.86, 7.53, 26.02], [4.37, 10.6, 26.11], [4.07, 8.48, 27.22], [6.24, 9.62, 27.18], [5.2, 9.26, 41.06], [6.03, 7.92, 38.76], [2.13, 6.59, 36.49], [5.23, 9.32, 34.21], [6.08, 8.03, 31.93], [4.55, 8.09, 29.65], [2.81, 10.6, 41.06], [3.63, 9.27, 38.76], [4.46, 7.94, 36.49], [2.84, 10.66, 34.22], [3.68, 9.38, 31.94], [2.15, 9.44, 29.65], [0.67, 1.19, 41.06], [3.57, 11.96, 38.76], [4.39, 10.62, 36.49], [0.71, 1.26, 34.22], [3.63, 12.06, 31.94], [0.02, 0.02, 29.64], [5.14, 11.95, 41.06], [5.96, 10.61, 38.76], [2.06, 9.28, 36.49], [5.17, 12.01, 34.22], [6.02, 10.72, 31.94], [4.48, 10.79, 29.64], [5.33, 3.88, 41.06], [1.43, 2.54, 38.76], [2.26, 1.21, 36.49], [5.37, 3.94, 34.22], [1.5, 2.65, 31.95], [4.69, 2.71, 29.66], [3.0, 2.54, 41.06], [3.82, 1.2, 38.76], [6.72, 11.97, 36.49], [3.04, 2.6, 34.22], [3.89, 1.31, 31.94], [2.36, 1.36, 29.65], [5.27, 6.57, 41.06], [1.37, 5.23, 38.76], [2.19, 3.9, 36.49], [5.3, 6.63, 34.21], [1.44, 5.34, 31.93], [4.61, 5.41, 29.62], [2.94, 5.23, 41.06], [3.76, 3.89, 38.76], [4.59, 2.56, 36.49], [2.97, 5.29, 34.21], [3.84, 4.0, 31.94], [2.28, 4.07, 29.66], [2.87, 7.92, 41.06], [3.7, 6.58, 38.76], [4.52, 5.25, 36.49], [2.9, 7.97, 34.21], [3.76, 6.68, 31.93], [2.22, 6.74, 29.62]], "largest_force_eV_per_A": 0.125}, "run_times": ["structure search with the learned potential PET-MAD and D3 (150 atoms): 579 s on 16 vCPUs (AMD EPYC).", "r²SCAN+rVV10 potentials and edges of a bulk crystal in our DFT code (8 atoms): 7 s on 16 vCPUs (Intel Xeon).", "HSE06 band edges of a bulk crystal in our DFT code (8 atoms): 8 s on 16 vCPUs (AMD EPYC).", "r²SCAN+rVV10 relaxation of a slab in our DFT code, 3 runs (54 to 150 atoms): 58 to 1,505 s each on 16 vCPUs (AMD EPYC, Intel Xeon).", "r²SCAN+rVV10 single point of a slab in our DFT code (150 atoms): 279 s on 60 vCPUs (Intel Xeon).", "r²SCAN+rVV10 single point of a slab in our DFT code, 2 runs (54 to 96 atoms): 145 to 158 s each on 16 vCPUs (AMD EPYC)."]}